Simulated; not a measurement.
{"material": "P4/mmm PdHg(101) on P-4m2 HgCdTe₂(100) [zincblende (110)]", "family": "metals on semiconductors and insulators", "design": {"substrate": "HgCdTe2", "film": "PdHg", "fit": 1}, "method": "One abrupt interface between two stoichiometric slabs in vacuum, at 0 K, with the film strained to the substrate. Indices are on the axes of each space group's standard setting. Each crystal was relaxed beforehand in r²SCAN+rVV10 in VASP. The learned potential PET-MAD ranked its faces and endings, and with D3 chose the arrangement, and but for magnetic metals and some other magnets set the film's thinning and inner displacements and each slab's far face, which DFT holds as they are. r²SCAN+rVV10 in our DFT code (PAW, 480 eV, dipole correction) relaxed up to 6 Å on each side of the interface, and the same atoms of each slab alone, for up to three pairs of endings. The values are those of the pair with the highest work of separation less the cost of its two cuts, which is the potential's less what the bare slabs gain in DFT. Band edges are those of the unstrained bulk crystals in HSE06, plus any spin–orbit shift from r²SCAN in VASP, lined up by the atoms' potentials in each slab's middle, and followed to the interface along any field there.", "check_against_measurements": {"summary": "The barriers were compared with published measurements on 249 pairs, whatever face was measured and with a pair's two barriers related by its measured gap, and were 0.45 eV off for electrons and 0.53 for holes (root mean square), with the largest misses on wide gaps. Their differences between two substrates under one metal beat predicting none, though for electrons only narrowly without the gaps of over 5 eV, but those between two metals on one substrate didn't: they were 0.44 eV off against 0.38, though 70% of those measured at 0.2 eV or more had the right sign. The works were compared with those of 62 pairs, mostly from liquid drops on ceramics or glass and then raised by 28% (the median by which the solid metals' calculated surface energies exceed their liquids' measured surface tensions), and were 0.76 J/m² too high on average, most of all on nitrides, SiC and diamond, and their differences were worse than predicting none (1.04 against 0.54 J/m²). The dipole is unchecked. Where two metals' barriers were calculated to differ by 0.65 eV or more, the measured difference was typically a third of that, so a ranking of metals is the calculation's, and may not hold in real contacts. The 25 electron barriers that were calculated at 0.6 eV or less, with 1.5 eV or more for holes, were 0.5 eV too low on average. About a fifth of the library was added after this comparison: most of its magnets, ordered alloys and semimetals, every crystal of over 24 atoms, and those with Pr, Nd or a noble gas. Eleven electron barriers with those metals, seven of them Cr's, were then 0.77 eV off, or 0.43 without Cr on BN, which was 2.2 eV too low. Three more were stopped unfinished.", "properties": {"electron barrier": {"bar": "missed, with an error in a change of substrate of 0.63 eV, against a bar of 0.40 and 1.31 for predicting no change", "least_change_taken_as_resolved": "0.65 eV"}, "hole barrier": {"bar": "missed, with an error in a change of substrate of 0.80 eV, against a bar of 0.40 and 1.71 for predicting no change", "least_change_taken_as_resolved": "0.8 eV"}}, "failed": {"a barrier's change between two metals on one substrate": "an error of 0.44 eV, against a bar of 0.40 and 0.38 for predicting no change", "work of separation": "an error in a change of 1.04 J/m², against a bar of 0.45 and 0.54 for predicting no change"}}, "known_limit": "Against measurements of liquid metals on crystals with a gap, this method's works of separation did worse than predicting no change. They are those of ideal, clean faces, and can be many times the measured ones, above all on diamond, SiC and nitrides.", "warnings": ["Spin–orbit coupling may close or invert HgCdTe₂'s gap, which these edges don't allow for, so they may be out by a few tenths of an eV.", "Under this face, HgCdTe₂'s ordered cell has planes with unlike shares of Hg and Cd, where a random alloy's are alike. So its bare levels and the values belong to this ordering and ending, and needn't be the alloy's.", "HgCdTe₂ is a small ordered cell, which stands for a crystal whose mixed atoms are usually disordered. Its gap and band edges may differ from a random one's by a few tenths of an eV.", "Nothing tests how far the two crystals would react in time, or whether this interface could be grown. Other faces, endings or oxygen contents can give very different values."], "caution": "Some of these results are doubtful; see the notes after them.", "substrate": {"formula": "HgCdTe2", "space_group": "P-4m2", "lattice_lengths_A": [4.609, 4.609, 6.555], "face": "(100)", "cells_in_the_ending": 1, "outer_planes_before_relaxing": "HgTe, CdTe at 2.3 Å", "on_the_relaxed_bare_face": "each element's outermost atom lies at a depth of 0.0 Å for Te, 0.8 Å for Hg and 2.4 Å for Cd", "hse06_gap_eV": 0.43, "r2scan_rvv10_gap_without_spin_orbit_coupling_eV": 0.29, "spin_orbit_coupling_included": true, "bare_ionisation_energy_eV": 5.21, "bare_electron_affinity_eV": 4.77}, "film": {"formula": "PdHg", "space_group": "P4/mmm", "lattice_lengths_A": [3.03, 3.03, 3.791], "face": "(101)", "cells_in_the_ending": 1, "outer_planes_before_relaxing": "PdHg, PdHg at 2.4 Å", "on_the_relaxed_bare_face": "each element's outermost atom lies at a depth of 0.0 Å for Hg and 0.3 Å for Pd", "note": "The lattice lengths are the unstrained crystal's, and the bare levels the strained film's.", "bare_work_function_eV": 4.66}, "fit": "8 cells of PdHg(101) on 4 of HgCdTe₂(100), with [12-1] along [011], in 120.8 Å² and 160 atoms; the film is strained by +5.0% and −2.1% in the plane and −0.9% along its normal", "values": {"electron_barrier_eV": -0.2, "hole_barrier_eV": 0.64, "work_of_separation_J_per_m2": 0.93, "shortest_distance_across_A": 2.65, "interface_dipole_eV": 0.09}, "standard_errors": {"electron_barrier_eV": 0.2, "hole_barrier_eV": 0.2, "interface_dipole_eV": 0.2}, "definitions": {"electron_barrier_eV": "The substrate's conduction edge less the Fermi level.", "hole_barrier_eV": "The Fermi level less the substrate's valence edge.", "work_of_separation_J_per_m2": "The energy to part the interface into two relaxed slabs, with the film still strained.", "shortest_distance_across_A": "The shortest distance between an atom of the substrate and one of the film.", "interface_dipole_eV": "How far joining raises the film's levels against the substrate's, from where a common vacuum level puts them.", "standard_errors": "Rough allowances for tied endings, a field in a slab, charge in r²SCAN's bands or a semimetal's gap on the k-mesh. They aren't statistical, and leave out the method's own error."}, "search": ["the learned potential PET-MAD, with D3's dispersion, relaxed 32 placings of 2 pairs of endings, and has a work of separation of 0.98 J/m² for this one", "HgCdTe₂ ends, before relaxing and in one cell of its face, in HgTe, CdTe at 2.3 Å", "PdHg ends, before relaxing and in one cell of its face, in PdHg, PdHg at 2.4 Å", "HgCdTe₂'s indices are on its ordered cell's axes, and its (100) is the (110) face of its parent zincblende", "PdHg's (101) is (111) on the fcc-like axes that are often used for it"], "other_endings": ["in the same DFT with HgCdTe₂ ending in CdTe, HgTe at 2.3 Å, which ranks 0.04 J/m² behind: electron barrier −0.15 eV, hole barrier 0.58 eV, dipole +0.14 eV and work of separation 0.89 J/m², with a bare ionisation energy of 5.10 eV for HgCdTe₂ and Pd–Te nearest across (its joined cell's furthest atom, of Cd, moved 1.09 Å; less sure, for charge in r²SCAN's own bands and a negative barrier)"], "bonding": "shortest distance across 2.65 Å (Pd–Te, the film's atom first); contacts within 1.17 times their covalent radii and 0.7 Å of both atoms' shortest: Pd–Te 5.0 per nm² at 2.65–2.85 Å, Pd–Hg 5.8 per nm² at 2.70–2.97 Å, Hg–Te 2.5 per nm² at 2.78–3.12 Å, Hg–Hg 2.5 per nm² at 2.88–3.08 Å", "structure": {"cell_A": [[4.609, 6.555, 0.0], [-13.827, 6.555, 0.0], [0.0, 0.0, 46.08]], "symbols": "Cd Te Hg Te Cd Te Hg Te Cd Te Hg Te Cd Te Hg Te Cd Te Hg Te Cd Te Hg Te Cd Te Hg Te Cd Te Hg Te Cd Te Hg Te Cd Te Hg Te Cd Te Hg Te Cd Te Hg Te Cd Te Hg Te Cd Te Hg Te Cd Te Hg Te Cd Te Hg Te Cd Te Hg Te Cd Te Hg Te Cd Te Hg Te Cd Te Hg Te Pd Hg Pd Hg Pd Hg Pd Hg Pd Hg Pd Hg Pd Hg Pd Hg Pd Hg Pd Hg Pd Hg Pd Hg Pd Hg Pd Hg Pd Hg Pd Hg Pd Hg Pd Hg Pd Hg Pd Hg Pd Hg Pd Hg Pd Hg Pd Hg Pd Hg Pd Hg Pd Hg Pd Hg Pd Hg Pd Hg Pd Hg Pd Hg Pd Hg Pd Hg Pd Hg Pd Hg Pd Hg Pd Hg Pd Hg Pd Hg", "substrate_atoms": 80, "positions_from_the_learned_potential_A": [[-6.91, 9.4, 7.45], [-9.21, 8.07, 6.63], [-9.22, 6.68, 9.06], [-6.91, 11.53, 9.22], [-6.91, 9.83, 11.48], [-9.22, 8.2, 11.48], [-9.22, 6.56, 13.78], [-6.91, 11.46, 13.78], [-6.91, 9.83, 16.09], [-9.22, 8.2, 16.09], [-9.22, 6.56, 18.39], [-6.91, 11.46, 18.39], [-6.91, 9.83, 20.7], [-9.22, 8.2, 20.7], [-9.22, 6.56, 23.0], [-6.91, 11.46, 23.0], [-6.88, 9.66, 25.15], [-9.38, 8.39, 25.14], [-9.73, 7.91, 27.83], [-6.91, 10.06, 28.04], [-2.3, 9.4, 7.45], [-4.61, 8.07, 6.63], [-4.61, 6.68, 9.06], [-6.91, 4.98, 9.22], [-2.3, 9.83, 11.48], [-4.61, 8.2, 11.48], [-4.61, 6.56, 13.78], [-6.91, 4.91, 13.78], [-2.3, 9.83, 16.09], [-4.61, 8.2, 16.09], [-4.61, 6.56, 18.39], [-6.91, 4.91, 18.39], [-2.3, 9.83, 20.7], [-4.61, 8.2, 20.7], [-4.61, 6.56, 23.0], [-6.91, 4.91, 23.0], [-2.36, 9.77, 25.28], [-4.61, 8.04, 25.38], [-5.06, 6.0, 27.33], [-7.56, 4.84, 27.52], [-11.52, 9.4, 7.45], [0.0, 1.51, 6.63], [0.0, 0.12, 9.06], [2.31, 4.98, 9.22], [-11.52, 9.83, 11.48], [-0.0, 1.65, 11.48], [0.0, 0.0, 13.78], [2.3, 4.91, 13.78], [-11.52, 9.83, 16.09], [-0.0, 1.65, 16.09], [0.0, 0.0, 18.39], [2.3, 4.91, 18.39], [-11.52, 9.83, 20.7], [-0.0, 1.65, 20.7], [0.0, 0.0, 23.0], [2.3, 4.91, 23.0], [2.33, 3.75, 25.54], [0.18, 1.89, 25.2], [0.89, 1.34, 27.85], [2.81, 5.71, 27.54], [-2.3, 2.85, 7.45], [0.0, 8.07, 6.63], [0.0, 6.68, 9.06], [-2.3, 4.98, 9.22], [-2.3, 3.28, 11.48], [-0.0, 8.2, 11.48], [-0.0, 6.56, 13.78], [-2.3, 4.91, 13.78], [-2.3, 3.28, 16.09], [-0.0, 8.2, 16.09], [-0.0, 6.56, 18.39], [-2.3, 4.91, 18.39], [-2.3, 3.28, 20.7], [-0.0, 8.2, 20.7], [-0.0, 6.56, 23.0], [-2.3, 4.91, 23.0], [-2.3, 3.18, 25.25], [-0.04, 8.18, 25.34], [-0.07, 6.75, 27.75], [-2.5, 4.79, 27.64], [-2.02, 7.69, 39.19], [-4.04, 9.67, 39.45], [-2.44, 9.63, 36.97], [-3.3, 6.71, 36.96], [-1.7, 6.61, 34.65], [-3.72, 8.66, 34.65], [-2.11, 8.57, 32.31], [-2.98, 5.69, 32.31], [-1.38, 5.66, 29.97], [-3.36, 7.73, 29.88], [-3.75, 1.95, 39.19], [-5.77, 3.94, 39.45], [-4.17, 3.89, 36.97], [-0.42, 7.53, 36.96], [1.18, 7.43, 34.65], [-5.45, 2.93, 34.65], [-3.86, 2.82, 32.32], [-0.12, 6.53, 32.28], [1.51, 6.34, 29.98], [-0.53, 8.67, 29.87], [-4.9, 6.87, 39.19], [-6.92, 8.86, 39.45], [-5.32, 8.81, 36.97], [-6.18, 5.89, 36.96], [-4.58, 5.79, 34.65], [-6.6, 7.84, 34.65], [-4.97, 7.72, 32.36], [-5.85, 4.87, 32.3], [-4.26, 4.85, 29.94], [-6.27, 6.89, 30.0], [-7.78, 6.05, 39.19], [-9.8, 8.04, 39.45], [-8.2, 7.99, 36.97], [-9.06, 5.07, 36.96], [-7.47, 4.97, 34.65], [-9.48, 7.02, 34.65], [-7.88, 6.9, 32.35], [-4.12, 10.6, 32.35], [-7.19, 3.94, 30.0], [-9.23, 6.0, 30.04], [-8.93, 10.96, 39.19], [2.87, 6.4, 39.45], [-9.35, 12.9, 36.97], [-10.22, 9.99, 36.96], [-8.62, 9.89, 34.65], [3.19, 5.38, 34.65], [-9.06, 11.81, 32.33], [-9.9, 8.96, 32.33], [-8.31, 8.78, 30.01], [-10.32, 10.81, 29.94], [-10.66, 5.23, 39.19], [-12.68, 7.22, 39.45], [-11.08, 7.17, 36.97], [-7.34, 10.81, 36.96], [-5.74, 10.71, 34.65], [-12.36, 6.2, 34.65], [-10.79, 6.07, 32.37], [-7.03, 9.81, 32.31], [-5.36, 9.58, 30.11], [-7.57, 11.98, 29.94], [2.01, 3.59, 39.19], [-0.01, 5.58, 39.45], [1.6, 5.53, 36.97], [0.73, 2.61, 36.96], [-11.5, 9.07, 34.65], [0.31, 4.57, 34.65], [1.9, 4.42, 32.34], [1.03, 1.63, 32.37], [-11.28, 8.06, 30.05], [0.55, 3.63, 29.93], [-0.87, 2.77, 39.19], [-2.89, 4.76, 39.45], [-1.29, 4.71, 36.97], [-2.15, 1.8, 36.96], [-0.55, 1.7, 34.65], [-2.57, 3.75, 34.65], [-0.99, 3.62, 32.33], [2.71, 7.31, 32.37], [-0.34, 0.72, 30.16], [-2.29, 2.68, 29.9]], "relaxed_positions_A": [[-6.91, 9.4, 7.45], [-9.21, 8.07, 6.63], [-9.22, 6.68, 9.06], [-6.91, 11.53, 9.22], [-6.91, 9.83, 11.48], [-9.22, 8.2, 11.48], [-9.22, 6.56, 13.78], [-6.91, 11.46, 13.78], [-6.91, 9.83, 16.09], [-9.22, 8.2, 16.09], [-9.22, 6.56, 18.39], [-6.91, 11.46, 18.39], [-6.91, 9.83, 20.7], [-9.22, 8.2, 20.7], [-9.22, 6.56, 23.0], [-6.91, 11.46, 23.0], [-6.9, 9.65, 25.16], [-9.4, 8.4, 25.12], [-9.69, 7.9, 27.82], [-6.97, 10.06, 28.03], [-2.3, 9.4, 7.45], [-4.61, 8.07, 6.63], [-4.61, 6.68, 9.06], [-6.91, 4.98, 9.22], [-2.3, 9.83, 11.48], [-4.61, 8.2, 11.48], [-4.61, 6.56, 13.78], [-6.91, 4.91, 13.78], [-2.3, 9.83, 16.09], [-4.61, 8.2, 16.09], [-4.61, 6.56, 18.39], [-6.91, 4.91, 18.39], [-2.3, 9.83, 20.7], [-4.61, 8.2, 20.7], [-4.61, 6.56, 23.0], [-6.91, 4.91, 23.0], [-2.36, 9.76, 25.29], [-4.62, 8.04, 25.36], [-5.08, 5.98, 27.32], [-7.58, 4.83, 27.51], [-11.52, 9.4, 7.45], [0.0, 1.51, 6.63], [0.0, 0.12, 9.06], [2.31, 4.98, 9.22], [-11.52, 9.83, 11.48], [0.0, 1.65, 11.48], [0.0, 0.0, 13.78], [2.3, 4.91, 13.78], [-11.52, 9.83, 16.09], [0.0, 1.65, 16.09], [0.0, 0.0, 18.39], [2.3, 4.91, 18.39], [-11.52, 9.83, 20.7], [0.0, 1.65, 20.7], [0.0, 0.0, 23.0], [2.3, 4.91, 23.0], [2.31, 3.76, 25.58], [0.18, 1.88, 25.2], [0.95, 1.37, 27.84], [2.81, 5.78, 27.49], [-2.3, 2.85, 7.45], [0.0, 8.07, 6.63], [0.0, 6.68, 9.06], [-2.3, 4.98, 9.22], [-2.3, 3.28, 11.48], [0.0, 8.2, 11.48], [0.0, 6.56, 13.78], [-2.3, 4.91, 13.78], [-2.3, 3.28, 16.09], [0.0, 8.2, 16.09], [0.0, 6.56, 18.39], [-2.3, 4.91, 18.39], [-2.3, 3.28, 20.7], [0.0, 8.2, 20.7], [0.0, 6.56, 23.0], [-2.3, 4.91, 23.0], [-2.31, 3.17, 25.27], [-0.05, 8.16, 25.34], [-0.07, 6.75, 27.76], [-2.53, 4.79, 27.63], [-2.02, 7.72, 39.17], [-4.04, 9.71, 39.43], [-2.44, 9.66, 36.95], [-3.31, 6.75, 36.94], [-1.71, 6.65, 34.63], [-3.72, 8.7, 34.63], [-2.1, 8.57, 32.31], [-2.98, 5.7, 32.28], [-1.37, 5.65, 29.96], [-3.36, 7.71, 29.88], [-3.75, 1.99, 39.17], [-5.77, 3.98, 39.43], [-4.17, 3.93, 36.95], [-0.42, 7.57, 36.94], [1.17, 7.47, 34.63], [-5.45, 2.96, 34.63], [-3.86, 2.84, 32.31], [-0.11, 6.53, 32.27], [1.53, 6.3, 29.96], [-0.53, 8.63, 29.89], [-4.9, 6.9, 39.17], [-6.92, 8.89, 39.43], [-5.32, 8.84, 36.95], [-6.19, 5.93, 36.94], [-4.59, 5.83, 34.63], [-6.6, 7.88, 34.63], [-4.96, 7.74, 32.36], [-5.84, 4.89, 32.28], [-4.24, 4.81, 29.91], [-6.25, 6.9, 30.01], [-7.78, 6.09, 39.17], [-9.8, 8.07, 39.43], [-8.2, 8.02, 36.95], [-9.07, 5.11, 36.94], [-7.47, 5.01, 34.63], [-9.48, 7.06, 34.63], [-7.86, 6.91, 32.35], [-4.11, 10.61, 32.35], [-7.16, 3.93, 29.99], [-9.21, 5.98, 30.05], [-8.94, 11.0, 39.17], [2.87, 6.43, 39.43], [-9.35, 12.94, 36.95], [-10.22, 10.03, 36.94], [-8.62, 9.93, 34.63], [3.19, 5.42, 34.63], [-9.06, 11.83, 32.31], [-9.9, 8.97, 32.33], [-8.32, 8.77, 30.02], [-10.3, 10.81, 29.92], [-10.66, 5.27, 39.17], [-12.68, 7.25, 39.43], [-11.08, 7.21, 36.95], [-7.34, 10.85, 36.94], [-5.74, 10.75, 34.63], [-12.36, 6.24, 34.63], [-10.78, 6.06, 32.36], [-7.03, 9.82, 32.29], [-5.36, 9.61, 30.09], [-7.55, 12.0, 29.94], [2.01, 3.63, 39.17], [-0.01, 5.61, 39.43], [1.59, 5.57, 36.95], [0.73, 2.65, 36.94], [-11.5, 9.11, 34.63], [0.31, 4.6, 34.63], [1.91, 4.43, 32.31], [1.03, 1.62, 32.35], [-11.26, 8.07, 30.04], [0.56, 3.6, 29.95], [-0.87, 2.81, 39.17], [-2.89, 4.8, 39.43], [-1.29, 4.75, 36.95], [-2.15, 1.83, 36.94], [-0.55, 1.73, 34.63], [-2.57, 3.78, 34.63], [-1.0, 3.64, 32.31], [2.72, 7.33, 32.35], [-0.35, 0.72, 30.11], [-2.3, 2.66, 29.9]], "largest_force_eV_per_A": 0.04}, "notes_on_the_results": {"warnings": ["The Fermi level has reached r²SCAN's own conduction band, whose carriers hold it back, so the barriers are less sure. The edges are read just behind the relaxed atoms.", "A negative barrier's size isn't reliable, since the edges were corrected after the charge had settled, and the k-mesh misses the band's extremum. It means that there is little or no barrier, and that the other is about the gap.", "The joined cell has rearranged, moving an atom of Hg in HgCdTe₂ by 1.7 Å, and another search could end elsewhere."]}, "run_times": ["structure search with the learned potential PET-MAD and D3 (160 atoms): 456 s on 16 vCPUs (AMD EPYC).", "r²SCAN+rVV10 potentials and edges of a bulk crystal in our DFT code (4 atoms): 4 s on 16 vCPUs (AMD EPYC).", "HSE06 band edges of a bulk crystal in our DFT code (4 atoms): 8 s on 16 vCPUs (AMD EPYC).", "r²SCAN+rVV10 relaxation of a slab in our DFT code, 5 runs (80 to 160 atoms): 103 to 1,683 s each on 16 vCPUs (Intel Xeon).", "r²SCAN+rVV10 single point of a slab in our DFT code, 5 runs (80 to 160 atoms): 106 to 1,781 s each on 16 vCPUs (Intel Xeon)."]}